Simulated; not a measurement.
{"series": "Ordered monolayers: R = dodecyl; bare hexagonal La₂O₃(0001); 3.74 molecules per nm²", "what_changes": "the head", "about": "These values are gathered from the members' own records, and the series may have further members that aren't given here. A pair of members is compared in the methods that have both. The methods disagree on it if two put it in opposite orders, each by more than any stated margin, and it's otherwise too close to tell if one is within that margin. Signs are counted likewise. A percentage is null where the mean size is within the margin. Agreement between methods doesn't show that they're right.", "quantities": [{"quantity": "the energy of the equation, per molecule, in eV", "methods_and_checks": ["Plane-wave PAW DFT in VASP 6.6.1, at 0 K with no vibrations. rev-vdW-DF2 relaxed the structures, and r²SCAN+rVV10, optB88-vdW and BEEF-vdW are single points on those. These calculations missed our marks against measured monolayers, as their changes of work function are off by 69 to 87%, mostly too negative, and their energies are unchecked. A second, harder search of 55 random layers found a packing over 0.1 eV lower for 3 of them, by up to 0.3 eV (16%). It moved their changes of work function, which depend strongly on the packing, by about 0.14 eV (12%) on average, and by up to 1.6 eV."], "members": [{"member": "R–COOH → RCOO* + H*", "note": "One of the face's O has moved by 1.1 Å under the layer, and the values include that change of the face.", "rev-vdW-DF2": -2.84, "r²SCAN+rVV10": -3.13, "optB88-vdW": -3.39, "BEEF-vdW": -2.27}, {"member": "R–NH₂ → RNH₂*", "rev-vdW-DF2": -1.64, "r²SCAN+rVV10": -1.72, "optB88-vdW": -2.11, "BEEF-vdW": -1.18}, {"member": "R–OH → RO* + H*", "note": "One of the face's O has moved by 1.1 Å under the layer, and the values include that change of the face.", "rev-vdW-DF2": -2.11, "r²SCAN+rVV10": -2.35, "optB88-vdW": -2.58, "BEEF-vdW": -1.54}, {"member": "R–PO(OH)₂ → RPO₃H* + H*", "note": "Protons moved as it relaxed. In each cell the molecules have given 4 to the face, where by the equation they give 2. The values are of the relaxed structure. One of the face's La has moved by 1.4 Å under the layer, and the values include that change of the face.", "rev-vdW-DF2": -4.39, "r²SCAN+rVV10": -4.79, "optB88-vdW": -4.94, "BEEF-vdW": -3.67}, {"member": "R–SH → RS* + H*", "note": "One of the face's O has moved by 2.4 Å under the layer, and the values include that change of the face.", "rev-vdW-DF2": -2.24, "r²SCAN+rVV10": -2.44, "optB88-vdW": -2.67, "BEEF-vdW": -1.86}, {"member": "R–SO₃H → RSO₃* + H*", "note": "One of the face's O has moved by 2.4 Å under the layer, and the values include that change of the face.", "rev-vdW-DF2": -3.71, "r²SCAN+rVV10": -3.98, "optB88-vdW": -4.26, "BEEF-vdW": -3.34}], "agreement": {"margin": 0.1, "all methods": {"on_each_member's_sign": {"agree": 6, "disagree": 0}, "on_each_pair's_order": {"agree": 14, "disagree": 0, "too_close_to_tell": 1}}, "r²SCAN+rVV10 against rev-vdW-DF2": {"on_each_member's_sign": {"agree": 6, "disagree": 0}, "on_each_pair's_order": {"agree": 14, "disagree": 0, "too_close_to_tell": 1}, "mean_difference": -0.247, "mean_absolute_difference_as_percent_of_the_mean_size": 8.7, "mean_absolute_difference_in_changes_between_members_as_percent_of_their_mean_size": 9.9}, "optB88-vdW against rev-vdW-DF2": {"on_each_member's_sign": {"agree": 6, "disagree": 0}, "on_each_pair's_order": {"agree": 14, "disagree": 0, "too_close_to_tell": 1}, "mean_difference": -0.503, "mean_absolute_difference_as_percent_of_the_mean_size": 17.8, "mean_absolute_difference_in_changes_between_members_as_percent_of_their_mean_size": 4.8}, "BEEF-vdW against rev-vdW-DF2": {"on_each_member's_sign": {"agree": 6, "disagree": 0}, "on_each_pair's_order": {"agree": 15, "disagree": 0}, "mean_difference": 0.512, "mean_absolute_difference_as_percent_of_the_mean_size": 18.1, "mean_absolute_difference_in_changes_between_members_as_percent_of_their_mean_size": 12.7}}}, {"quantity": "the change of work function, in eV", "methods_and_checks": ["Plane-wave PAW DFT in VASP 6.6.1, at 0 K with no vibrations. rev-vdW-DF2 relaxed the structures, and r²SCAN+rVV10, optB88-vdW and BEEF-vdW are single points on those. These calculations missed our marks against measured monolayers, as their changes of work function are off by 69 to 87%, mostly too negative, and their energies are unchecked. A second, harder search of 55 random layers found a packing over 0.1 eV lower for 3 of them, by up to 0.3 eV (16%). It moved their changes of work function, which depend strongly on the packing, by about 0.14 eV (12%) on average, and by up to 1.6 eV."], "members": [{"member": "R–COOH → RCOO* + H*", "note": "One of the face's O has moved by 1.1 Å under the layer, and the values include that change of the face.", "rev-vdW-DF2": -0.98, "r²SCAN+rVV10": -0.94, "optB88-vdW": -0.97, "BEEF-vdW": -0.87}, {"member": "R–NH₂ → RNH₂*", "rev-vdW-DF2": -1.14, "r²SCAN+rVV10": -1.11, "optB88-vdW": -1.14, "BEEF-vdW": -1.13}, {"member": "R–OH → RO* + H*", "note": "One of the face's O has moved by 1.1 Å under the layer, and the values include that change of the face.", "rev-vdW-DF2": -1.32, "r²SCAN+rVV10": -1.25, "optB88-vdW": -1.31, "BEEF-vdW": -1.21}, {"member": "R–PO(OH)₂ → RPO₃H* + H*", "note": "Protons moved as it relaxed. In each cell the molecules have given 4 to the face, where by the equation they give 2. The values are of the relaxed structure. One of the face's La has moved by 1.4 Å under the layer, and the values include that change of the face.", "rev-vdW-DF2": -0.23, "r²SCAN+rVV10": -0.12, "optB88-vdW": -0.21, "BEEF-vdW": -0.1}, {"member": "R–SH → RS* + H*", "note": "One of the face's O has moved by 2.4 Å under the layer, and the values include that change of the face.", "rev-vdW-DF2": -0.46, "r²SCAN+rVV10": -0.41, "optB88-vdW": -0.44, "BEEF-vdW": -0.35}, {"member": "R–SO₃H → RSO₃* + H*", "note": "One of the face's O has moved by 2.4 Å under the layer, and the values include that change of the face.", "rev-vdW-DF2": -1.12, "r²SCAN+rVV10": -1.08, "optB88-vdW": -1.13, "BEEF-vdW": -1.0}], "agreement": {"margin": 0.3, "all methods": {"on_each_member's_sign": {"agree": 5, "disagree": 0, "too_close_to_tell": 1}, "on_each_pair's_order": {"agree": 9, "disagree": 0, "too_close_to_tell": 6}}, "r²SCAN+rVV10 against rev-vdW-DF2": {"on_each_member's_sign": {"agree": 5, "disagree": 0, "too_close_to_tell": 1}, "on_each_pair's_order": {"agree": 9, "disagree": 0, "too_close_to_tell": 6}, "mean_difference": 0.0567, "mean_absolute_difference_as_percent_of_the_mean_size": 6.5, "mean_absolute_difference_in_changes_between_members_as_percent_of_their_mean_size": 6.6}, "optB88-vdW against rev-vdW-DF2": {"on_each_member's_sign": {"agree": 5, "disagree": 0, "too_close_to_tell": 1}, "on_each_pair's_order": {"agree": 9, "disagree": 0, "too_close_to_tell": 6}, "mean_difference": 0.00833, "mean_absolute_difference_as_percent_of_the_mean_size": 1.3, "mean_absolute_difference_in_changes_between_members_as_percent_of_their_mean_size": 2.8}, "BEEF-vdW against rev-vdW-DF2": {"on_each_member's_sign": {"agree": 5, "disagree": 0, "too_close_to_tell": 1}, "on_each_pair's_order": {"agree": 9, "disagree": 0, "too_close_to_tell": 6}, "mean_difference": 0.0983, "mean_absolute_difference_as_percent_of_the_mean_size": 11.2, "mean_absolute_difference_in_changes_between_members_as_percent_of_their_mean_size": 8.3}}}]}